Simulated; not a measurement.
{"material": "Fd-3m LaRh₂(100) on Pa-3 RuS₂(100)", "family": "metals on semiconductors and insulators", "design": {"substrate": "RuS2", "film": "LaRh2", "fit": 1}, "method": "One abrupt interface between two stoichiometric slabs in vacuum, at 0 K, with the film strained to the substrate. Each crystal was relaxed beforehand in r²SCAN+rVV10 in VASP. The learned potential PET-MAD ranked its faces and endings, and with D3 chose the arrangement, and but for a ferromagnet set the film's thinning and inner displacements and each slab's far face, which DFT holds as they are. r²SCAN+rVV10 in our DFT code (PAW, 480 eV, dipole correction) relaxed up to 6 Å on each side of the interface, and the same atoms of each slab alone, for up to three pairs of endings. The values are those of the pair with the highest work of separation less what its two cuts cost in the potential. Band edges are those of the unstrained bulk crystals in HSE06, plus any spin–orbit shift from r²SCAN in VASP, lined up by the atoms' potentials in each slab's middle, and followed to the interface along any field there.", "check_against_measurements": {"summary": "The barriers were compared with published measurements on 249 pairs, whatever face was measured and with a pair's two barriers related by its measured gap, and were 0.45 eV off for electrons and 0.53 for holes (root mean square), with the largest misses on wide gaps. Their differences between two substrates under one metal beat predicting none, though for electrons only narrowly without the gaps of over 5 eV, but those between two metals on one substrate didn't: they were 0.44 eV off against 0.38, though 70% of those measured at 0.2 eV or more had the right sign. The works were compared with those of 62 pairs, mostly from liquid drops on ceramics or glass and then raised by 28% (the median by which the solid metals' calculated surface energies exceed their liquids' measured surface tensions), and were 0.76 J/m² too high on average, most of all on nitrides, SiC and diamond, and their differences were worse than predicting none (1.04 against 0.54 J/m²). The dipole is unchecked. Where two metals' barriers were calculated to differ by 0.65 eV or more, the measured difference was typically a third of that, so a ranking of metals is the calculation's, and may not hold in real contacts. The 25 electron barriers that were calculated at 0.6 eV or less, with 1.5 eV or more for holes, were 0.5 eV too low on average. About a fifth of the library was added after this comparison: most of its magnets, ordered alloys and semimetals, every crystal of over 24 atoms, and those with Pr, Nd or a noble gas. Eleven electron barriers with those metals, seven of them Cr's, were then 0.77 eV off, or 0.43 without Cr on BN, which was 2.2 eV too low. Three more were stopped unfinished.", "properties": {"electron barrier": {"bar": "missed, with an error in a change of substrate of 0.63 eV, against a bar of 0.40 and 1.31 for predicting no change", "least_change_taken_as_resolved": "0.65 eV"}, "hole barrier": {"bar": "missed, with an error in a change of substrate of 0.80 eV, against a bar of 0.40 and 1.71 for predicting no change", "least_change_taken_as_resolved": "0.8 eV"}}, "failed": {"a barrier's change between two metals on one substrate": "an error of 0.44 eV, against a bar of 0.40 and 0.38 for predicting no change", "work of separation": "an error in a change of 1.04 J/m², against a bar of 0.45 and 0.54 for predicting no change"}}, "known_limit": "Against measurements of liquid metals on crystals with a gap, this method's works of separation did worse than predicting no change. They are those of ideal, clean faces, and can be many times the measured ones, above all on diamond, SiC and nitrides. Where a line on other endings gives only their values, their warnings weren't printed. Such an ending may have a field, charge in its bands, next to no gap or rearranged atoms, as about half of those in a test of junctions did.", "warnings": ["Nothing tests whether the two crystals would react, or whether this interface could be grown. Other faces, endings or oxygen contents can give very different values."], "substrate": {"formula": "RuS2", "space_group": "Pa-3", "lattice_lengths_A": [5.618, 5.618, 5.618], "face": "(100)", "cells_in_the_ending": 1, "outer_planes_before_relaxing": "S₂, Ru₂ at 0.6 Å, S₂ at 1.3 Å, S₂ at 2.8 Å", "hse06_gap_eV": 1.75, "spin_orbit_coupling_included": true, "bare_ionisation_energy_eV": 6.11, "bare_electron_affinity_eV": 4.36}, "film": {"formula": "LaRh2", "space_group": "Fd-3m", "lattice_lengths_A": [7.628, 7.628, 7.628], "face": "(100)", "cells_in_the_ending": 1, "outer_planes_before_relaxing": "Rh, La at 1.0 Å, Rh₂ at 1.9 Å, La at 2.9 Å", "bare_work_function_eV": 3.38}, "fit": "1 cell of LaRh₂(100) on 1 of RuS₂(100), with [011] along [010], in 31.6 Å² and 69 atoms; the film is strained by +4.2% and +4.2% in the plane and −5.6% along its normal", "values": {"electron_barrier_eV": 0.3, "hole_barrier_eV": 1.45, "work_of_separation_J_per_m2": 2.6, "shortest_distance_across_A": 2.25, "interface_dipole_eV": -1.28}, "standard_errors": {}, "definitions": {"electron_barrier_eV": "The substrate's conduction edge less the Fermi level.", "hole_barrier_eV": "The Fermi level less the substrate's valence edge.", "work_of_separation_J_per_m2": "The energy to part the interface into two relaxed slabs, with the film still strained.", "shortest_distance_across_A": "The shortest distance between an atom of the substrate and one of the film.", "interface_dipole_eV": "How far joining raises the film's levels against the substrate's, from where a common vacuum level puts them."}, "search": ["the learned potential PET-MAD, with D3's dispersion, relaxed 56 placings of 3 pairs of endings, and has a work of separation of 2.90 J/m² for this one", "RuS₂ ends, before relaxing and in one cell of its face, in S₂, Ru₂ at 0.6 Å, S₂ at 1.3 Å, S₂ at 2.8 Å", "LaRh₂ ends, before relaxing and in one cell of its face, in Rh, La at 1.0 Å, Rh₂ at 1.9 Å, La at 2.9 Å"], "other_endings": ["in the same DFT with LaRh₂ ending in La, Rh₂ at 1.0 Å, La at 1.9 Å, Rh₂ at 2.9 Å, which ranks 0.10 J/m² behind: electron barrier 0.27 eV, hole barrier 1.48 eV, dipole −1.94 eV and work of separation 2.35 J/m²", "in the same DFT with LaRh₂ ending in Rh₂, La at 1.0 Å, Rh₂ at 1.9 Å, La at 2.9 Å, which ranks 0.19 J/m² behind: electron barrier 0.23 eV, hole barrier 1.52 eV, dipole −0.58 eV and work of separation 2.32 J/m²"], "bonding": "shortest distance across 2.25 Å (Rh–S, the film's atom first); contacts within 1.17 times their covalent radii and 0.7 Å of both atoms' shortest: Rh–S 15.8 per nm² at 2.25–2.68 Å, Rh–Ru 6.3 per nm² at 2.67–2.87 Å, La–S 6.3 per nm² at 2.85–2.93 Å, La–Ru 6.3 per nm² at 2.98–3.18 Å", "structure": {"cell_A": [[5.618, 0.0, 0.0], [0.0, 5.618, 0.0], [0.0, 0.0, 48.0]], "symbols": "S S Ru Ru S S S S Ru Ru S S S S Ru Ru S S S S Ru Ru S S S S Ru Ru S S S S Ru Ru S S S S Ru Ru S S S S Ru Ru S S Rh La Rh Rh La Rh Rh La Rh Rh La Rh Rh La Rh Rh La Rh Rh La Rh", "substrate_atoms": 48, "positions_from_the_learned_potential_A": [[3.44, 3.38, 7.01], [4.99, 0.56, 7.01], [5.59, 2.7, 7.71], [2.85, 5.5, 7.71], [2.18, 2.1, 8.21], [0.63, 4.91, 8.21], [3.43, 4.97, 9.78], [5.0, 2.16, 9.78], [5.61, 5.61, 10.42], [2.82, 2.8, 10.42], [2.17, 0.63, 11.06], [0.64, 3.44, 11.06], [3.44, 3.44, 12.6], [4.99, 0.63, 12.6], [0.0, 2.81, 13.23], [2.81, 0.0, 13.23], [2.18, 2.18, 13.86], [0.63, 4.99, 13.86], [3.44, 4.99, 15.41], [4.99, 2.18, 15.41], [0.0, 0.0, 16.04], [2.81, 2.81, 16.04], [2.18, 0.63, 16.67], [0.63, 3.44, 16.67], [3.44, 3.44, 18.22], [4.99, 0.63, 18.22], [0.0, 2.81, 18.85], [2.81, 0.0, 18.85], [2.18, 2.18, 19.48], [0.63, 4.99, 19.48], [3.44, 4.99, 21.03], [4.99, 2.18, 21.03], [0.0, 0.0, 21.66], [2.81, 2.81, 21.66], [2.18, 0.63, 22.29], [0.63, 3.44, 22.29], [3.43, 3.44, 23.84], [4.99, 0.62, 23.82], [0.01, 2.82, 24.47], [2.81, 5.62, 24.47], [2.15, 2.19, 25.16], [0.67, 4.95, 25.1], [3.56, 4.92, 26.6], [4.86, 2.05, 26.53], [0.07, 0.05, 27.18], [2.87, 2.81, 27.29], [1.79, 1.08, 28.38], [1.04, 3.89, 28.26], [3.63, 3.35, 40.99], [1.13, 2.61, 40.7], [5.19, 4.98, 39.47], [2.45, 5.06, 39.44], [3.88, 2.05, 38.66], [1.02, 0.95, 37.87], [1.03, 3.64, 37.76], [3.83, 4.93, 36.85], [2.42, 2.22, 35.95], [5.23, 2.21, 35.95], [1.02, 5.02, 35.05], [3.82, 3.62, 34.15], [3.82, 0.81, 34.15], [0.97, 2.21, 33.26], [5.21, 5.05, 32.33], [2.46, 5.01, 32.32], [3.73, 2.21, 31.38], [1.03, 0.86, 30.61], [0.98, 3.76, 30.55], [3.85, 4.97, 29.46], [5.22, 2.2, 28.79]], "relaxed_positions_A": [[3.44, 3.38, 7.01], [4.99, 0.56, 7.01], [5.59, 2.7, 7.71], [2.85, 5.5, 7.71], [2.18, 2.1, 8.21], [0.63, 4.91, 8.21], [3.43, 4.97, 9.78], [5.0, 2.16, 9.78], [5.61, 5.61, 10.42], [2.82, 2.8, 10.42], [2.17, 0.63, 11.06], [0.64, 3.44, 11.06], [3.44, 3.44, 12.6], [4.99, 0.63, 12.6], [0.0, 2.81, 13.23], [2.81, 0.0, 13.23], [2.18, 2.18, 13.86], [0.63, 4.99, 13.86], [3.44, 4.99, 15.41], [4.99, 2.18, 15.41], [0.0, 0.0, 16.04], [2.81, 2.81, 16.04], [2.18, 0.63, 16.67], [0.63, 3.44, 16.67], [3.44, 3.44, 18.22], [4.99, 0.63, 18.22], [0.0, 2.81, 18.85], [2.81, 0.0, 18.85], [2.18, 2.18, 19.48], [0.63, 4.99, 19.48], [3.44, 4.99, 21.03], [4.99, 2.18, 21.03], [0.0, 0.0, 21.66], [2.81, 2.81, 21.66], [2.18, 0.63, 22.29], [0.63, 3.44, 22.29], [3.43, 3.44, 23.83], [4.99, 0.62, 23.82], [0.01, 2.82, 24.48], [2.81, 5.61, 24.47], [2.15, 2.17, 25.14], [0.67, 4.96, 25.1], [3.54, 4.9, 26.58], [4.85, 2.05, 26.52], [0.01, 0.05, 27.2], [2.85, 2.81, 27.3], [1.93, 0.94, 28.3], [0.99, 3.84, 28.24], [3.63, 3.32, 40.98], [1.13, 2.58, 40.69], [5.19, 4.96, 39.46], [2.44, 5.03, 39.43], [3.88, 2.02, 38.65], [1.01, 0.92, 37.86], [1.02, 3.61, 37.75], [3.83, 4.9, 36.84], [2.42, 2.19, 35.94], [5.23, 2.18, 35.94], [1.01, 5.0, 35.04], [3.82, 3.6, 34.14], [3.82, 0.78, 34.14], [0.94, 2.19, 33.23], [5.21, 5.01, 32.34], [2.43, 4.99, 32.36], [3.67, 2.14, 31.38], [1.03, 0.78, 30.53], [1.04, 3.75, 30.52], [3.89, 4.87, 29.49], [5.22, 2.16, 28.79]], "largest_force_eV_per_A": 0.062}, "run_times": ["structure search with the learned potential PET-MAD and D3 (69 atoms): 277 s on 16 vCPUs (AMD EPYC).", "r²SCAN+rVV10 potentials and edges of a bulk crystal in our DFT code (12 atoms): 5 s on 16 vCPUs (AMD EPYC).", "HSE06 band edges of a bulk crystal in our DFT code (12 atoms): 9 s on 16 vCPUs (AMD EPYC).", "r²SCAN+rVV10 relaxation of a slab in our DFT code, 7 runs (21 to 69 atoms): 36 to 335 s each on 16 vCPUs (AMD EPYC, Intel Xeon).", "r²SCAN+rVV10 single point of a slab in our DFT code, 7 runs (21 to 69 atoms): 45 to 147 s each on 16 vCPUs (AMD EPYC, Intel Xeon)."]}